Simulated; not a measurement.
{"formula": "Ce5TlPo8", "space_group": "I-4", "property": "a calculation that gave no result", "of": {"calculation": "relaxation and ground state"}, "method": {"name": "r²SCAN+rVV10", "program": "dft"}, "structure": {"left_out_as_possibly_compressed": true, "relaxed_in": null, "starting_structure": "a guess, made by putting other elements into another crystal's structure, with its cell estimated from like compounds, by learned potentials and a fit to DFT's volumes"}, "notes_on_the_results": {"notes": ["The electrons settled in another state when the bands were calculated."]}, "run_times": {"relaxation_and_ground_state": ["The learned potential PET-MAD, first guess at the structure, which DFT may not use (14 atoms): 11 s on 4 vCPUs (AMD EPYC).", "r²SCAN+rVV10 single point (14 atoms, 3×3×3 k-mesh, spin-polarised): 26 min on 4 vCPUs (Intel Xeon).", "r²SCAN+rVV10 single point, 9 runs: from 7.0 min (14 atoms, 96 k-points, light settings) to 44 min (28 atoms, 48 k-points, spin-polarised, light settings) on 16 vCPUs (Intel Xeon), summing to 3.9 h.", "r²SCAN+rVV10 single point, 8 runs (spin-polarised): from 9.4 min (14 atoms, 96 k-points, light settings) to 90 min (28 atoms, 48 k-points, light settings) on 32 vCPUs, summing to 4.8 h.", "r²SCAN+rVV10 relaxation, with its SCF unconverged, 7 runs (spin-polarised): from 3.8 min (14 atoms, 45 k-points) to 47 min (28 atoms, 48 k-points) on 16 vCPUs (Intel Xeon), summing to 2.0 h.", "r²SCAN+rVV10 relaxation, 3 runs (14 atoms, spin-polarised): from 17 min (96 k-points, 2 steps) to 44 min (96 k-points, 7 steps) on 16 vCPUs, summing to 91 min.", "r²SCAN+rVV10 relaxation, 6 runs (spin-polarised): from 24 min (14 atoms, 192 k-points, 2 steps) to 1.7 h (28 atoms, 48 k-points, 4 steps) on 32 vCPUs, summing to 5.9 h.", "r²SCAN+rVV10 single point, with its SCF unconverged, 3 runs (spin-polarised, light settings): from 9.5 min (14 atoms, 96 k-points) to 32 min (28 atoms, 48 k-points) on 16 vCPUs (Intel Xeon), summing to 55 min.", "r²SCAN+rVV10 single point with band energies, with its SCF unconverged, 6 runs (14 atoms, 96 k-points, bands at 133 k-points, spin-polarised): 11 to 25 min each on 16 vCPUs, summing to 1.8 h.", "r²SCAN+rVV10 single point with band energies, 3 runs (14 atoms, 96 k-points, bands at 133 k-points, spin-polarised): 11 to 21 min each on 32 vCPUs (AMD EPYC), summing to 51 min.", "Together these used 535 vCPU-hours."]}}